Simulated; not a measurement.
{"property": "energy of slip along a plane", "host": "NiGa", "host_structure": "B2", "slip": "slip by 1/2[1 -1 1] on (1 1 0)", "series": ["The slip by 1/2[1 -1 1] on (1 1 0) in B2 crystals", "Slip in B2 NiGa"], "definition": "It's the generalised stacking-fault energy: the excess over the perfect crystal, for each unit of area, as the crystal above a plane slips on that below. Its highest value is the unstable fault energy, and isn't a dislocation's Peierls barrier. On the straight path the atoms and the cell relax only along the normal. No atom relaxes along the vector, and the plane keeps its smallest cell, so a lower route may exist.", "method": "r²SCAN, with plane waves and PAW, in a leaning periodic cell of 22 atoms with no vacuum, and one slip plane in its 22 Å. The learned potential PET-MAD mapped 99 shifts, up to 0.9 Å to either side of the straight path. It found no route over 4% lower, and r²SCAN's top fell by under 2% when it was shaken and freed sideways. The plane waves faded out smoothly about a cutoff of 480 eV, with Gaussian smearing of 0.2 eV, and energies are taken to zero width. It was relaxed on 19×14×3 (generalised) k-points, and its energy is on 28×20×4 (generalised). The DFT code's search for lower electronic states ran on each final structure, and included magnetic ones. PBEsol, RPBE and LDA repeated the highest points and the end as single points on r²SCAN's structures, at 360, 360 and 360 eV. The structures were scaled by 0.999 for PBEsol, 1.024 for RPBE and 0.987 for LDA, which brings the pure host to that functional's own volume. There is no spin–orbit coupling, and no vibration or temperature. Neighbours are listed out to 3.04 Å, or to 1.22 times the nearest one's distance if that is more.", "known_errors": "The energy of slip hasn't been checked against measurements. Cells half as long again moved six curves' tops by 0.3% on average. A search on a wider grid, with about four times the points, found no lower unbroken path for any of 20 curves drawn at random.", "geometry_r2SCAN": {"vector_in_the_printed_cells_ang": [-1.439, -2.035, 0.0], "its_length_ang": 2.492, "gap_between_the_atomic_planes_ang": 2.035}, "straight_path": {"highest_energy_mJ_per_m2": {"r2SCAN": 555, "PBEsol": 522, "RPBE": 423, "LDA": 558}, "agreement": "The methods agree on the sign. They span 135, or 26% of their mean size.", "its_share_of_the_vector": 1.0, "remark": "The energy rises to the end, so no barrier holds the fault there.", "steepest_slope_r2SCAN_GPa": 5.58, "curve_r2SCAN": {"share_of_the_vector": [0.1, 0.2, 0.3, 0.4, 0.5, 0.6, 0.7, 0.8, 0.9, 1.0], "energy_mJ_per_m2": [58.6, 188, 322, 430, 498, 527, 536, 543, 551, 555], "restoring_stress_GPa": [4.27, 5.56, 4.96, 3.6, 1.85, 0.56, 0.27, 0.34, 0.28, 0.0], "expansion_along_the_normal_ang": [0.02, 0.06, 0.11, 0.14, 0.16, 0.17, 0.17, 0.16, 0.16, 0.16], "shortest_distance_across_the_plane_ang": ["Ni–Ga 2.44", "Ni–Ga 2.45", "Ga–Ni 2.47", "Ga–Ni 2.51", "Ga–Ga 2.55", "Ni–Ni 2.52", "Ni–Ni 2.51", "Ni–Ni 2.51", "Ni–Ni 2.54", "Ni–Ni 2.60"]}, "at_the_highest_point_r2SCAN": {"on_the_coarser_mesh_mJ_per_m2": 553, "nearest_inequivalent_atoms": [{"element": "Ni", "height_ang": -5.12, "neighbours_ang": "4 Ga at 2.492, 2 Ga at 2.499, 2 Ga at 2.505, 2 Ni at 2.835, 2 Ni at 2.878, 2 Ni at 2.895", "bader_charge_e": -0.33}, {"element": "Ni", "height_ang": -3.15, "neighbours_ang": "2 Ga at 2.471, 6 Ga at 2.493, 2 Ni at 2.835, 2 Ni at 2.878, 2 Ni at 2.917", "bader_charge_e": -0.34}, {"element": "Ga", "height_ang": -3.08, "neighbours_ang": "2 Ni at 2.480, 4 Ni at 2.493, 2 Ni at 2.499, 2 Ga at 2.830, 2 Ga at 2.878, 2 Ga at 2.909", "bader_charge_e": 0.35}, {"element": "Ga", "height_ang": -1.11, "neighbours_ang": "6 Ni at 2.493, 2 Ga at 2.685, 2 Ga at 2.830, 2 Ga at 2.878, 2 Ni at 3.008", "bader_charge_e": 0.25}, {"element": "Ni", "height_ang": -1.06, "neighbours_ang": "2 Ga at 2.480, 4 Ga at 2.493, 2 Ni at 2.598, 2 Ni at 2.878, 2 Ni at 2.917, 2 Ga at 3.008", "bader_charge_e": -0.27}, {"element": "Ga", "height_ang": 1.16, "neighbours_ang": "6 Ni at 2.493, 2 Ga at 2.685, 2 Ga at 2.830, 2 Ga at 2.878, 2 Ni at 3.008", "bader_charge_e": 0.25}], "cell_ang": [[2.878, 0.0, 0.0], [0.0, 4.07, 0.0], [-1.439, 0.0, 22.541]], "atoms_ang": ["Ni 0.000 2.035 0.929", "Ga 1.439 0.000 0.931", "Ni 0.000 0.000 2.962", "Ga 1.439 2.035 2.971", "Ni 0.000 2.035 5.022", "Ga 1.439 0.000 4.986", "Ni 0.000 0.000 6.996", "Ga 1.439 2.035 7.066", "Ni 0.000 2.035 9.085", "Ga 1.439 0.000 9.033", "Ni 1.439 2.035 11.248", "Ga 0.000 0.000 11.301", "Ni 1.439 0.000 13.338", "Ga 0.000 2.035 13.268", "Ni 1.439 2.035 15.312", "Ga 0.000 0.000 15.347", "Ni 1.439 0.000 17.371", "Ga 0.000 2.035 17.363", "Ni 1.439 2.035 19.404", "Ga 0.000 0.000 19.402", "Ni 1.439 0.000 21.437", "Ga 0.000 2.035 21.437"]}}, "energy_at_the_straight_path's_end_mJ_per_m2": {"r2SCAN": 555, "PBEsol": 522, "RPBE": 423, "LDA": 558}, "perfect_crystal_r2SCAN": {"space_group": "Pm-3m (221)", "unstrained_cell_to_which_the_indices_refer": {"a_ang": 2.878, "b_ang": 2.878, "c_ang": 2.878, "alpha": 90.0, "beta": 90.0, "gamma": 90.0}, "bulk_modulus_at_fixed_shape_and_sites_GPa": 177, "atoms": [{"element": "Ni", "neighbours_ang": "8 Ga at 2.492, 6 Ni at 2.878", "bader_charge_e": -0.34}, {"element": "Ga", "neighbours_ang": "8 Ni at 2.492, 6 Ga at 2.878", "bader_charge_e": 0.34}]}, "run_times": ["r²SCAN relaxation of the perfect crystal, in the DFT code (2 atoms): 16 s on 8 vCPUs (AMD EPYC).", "a search of paths of slip on the learned potential PET-MAD (12 atoms): 29 s on 16 vCPUs (AMD EPYC).", "r²SCAN single points of the perfect crystal, in the DFT code (22 atoms): 979 s on 8 vCPUs (AMD EPYC 9755).", "r²SCAN relaxations and single points along a slip, in the DFT code, in which at least one calculation stopped for want of memory, 9 runs (22 atoms): 1,447 to 2,793 s each on 16 vCPUs (AMD EPYC 9755, Intel Xeon 6975P-C, Intel Xeon Platinum 8259CL, Intel Xeon Platinum 8375C).", "r²SCAN relaxations and single points along a slip, in the DFT code (22 atoms): 861 s on 16 vCPUs (AMD EPYC 9755).", "r²SCAN relaxations and single points along a slip, in the DFT code (22 atoms): 76 s on one H100.", "PBEsol search for the perfect crystal's volume, in the DFT code (2 atoms): 13 s on 8 vCPUs (Intel Xeon).", "PBEsol single points on r²SCAN's structures, in the DFT code (22 atoms): 623 s on 16 vCPUs (AMD EPYC 9755).", "RPBE search for the perfect crystal's volume, in the DFT code (2 atoms): 22 s on 8 vCPUs (Intel Xeon).", "RPBE single points on r²SCAN's structures, in the DFT code (22 atoms): 597 s on 16 vCPUs (Intel Xeon 6975P-C).", "LDA search for the perfect crystal's volume, in the DFT code (2 atoms): 14 s on 8 vCPUs (Intel Xeon).", "LDA single points on r²SCAN's structures, in the DFT code (22 atoms): 580 s on 16 vCPUs (AMD EPYC 9755)."]}